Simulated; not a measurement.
{"series": "Clusters of 3 atoms on monolayer h-BN", "what_changes": "the metal", "about": "These values are gathered from the members' own records, and the series may have further members that aren't given here. A pair of members is compared in the methods that have both. The methods disagree on it if two put it in opposite orders, each by more than any stated margin, and it's otherwise too close to tell if one is within that margin. Signs are counted likewise. A percentage is null where the mean size is within the margin. Agreement between methods doesn't show that they're right.", "quantities": [{"quantity": "binding per atom, against lone adatoms, in eV", "methods_and_checks": ["Slab DFT in our DFT code, on the lowest flat and heaped clusters that a search with learned potentials and DFT found. Each semilocal method relaxed those, and any hybrid's or VASP's values are single points. A positive binding is a gain. One that breaks or much stretches a bond of the slab counts as reacted, and is used only where no other was found, or where most clusters react. A cluster is heaped if an atom sits on top of others, or stands over 1.2 Å above one and clearly further from the slab, so an upright one counts. Any other is called flat, and can be tilted, puckered or even three-dimensional. Either may be a saddle. This method missed our own marks against measurements. In r²SCAN+rVV10, dimers' binding on metals had a median error of 47% (0.09 eV; always guessing the measured median gives 34%), too strong in 6 of 14, with the right sign in 10 of 11 changes over 0.1 eV. Lone atoms' binding, nearly all on metals, had a median error of 26% (0.53 eV; always guessing the measured median gives 15%), too strong in 21 of 26, with the right sign in 48 of 62 changes over 0.1 eV. Whether the flat cluster of six is the lower gave the observed wetting in 50 of 59 pairs, and wrongly said 'wets' in 9 and 'does not wet' in 0, while guessing that metals alone are wetted gets 50. No nitride, silica or passivated face was among these. The search can miss a form's lowest cluster, and the slab, its mesh or a sheet's cell can be too small. A search of twice the effort from another seed, on 25 random pairs whose surface mostly stays intact, ended over 0.1 eV lower for 8 of 129 structures and as much higher for 1 (by at most 1.2 eV, or 11% of that one's binding against free atoms). It found 6 forms that the first hadn't, and missed 3. With a denser mesh (and a metal one layer thicker) or a wider sheet, the binding per atom of 12 clusters of four against free atoms moved by at most 0.09 eV (2%). Heaped less flat moved by at most 0.11 eV (10% of its mean size), but for one case whose new search missed the lowest heap, by 2.0 eV."], "members": [{"member": "Ag", "r²SCAN+rVV10": 0.93, "PBEsol": 1.07, "rev-vdW-DF2": 0.9}, {"member": "Al", "r²SCAN+rVV10": 1.23, "PBEsol": 1.21, "rev-vdW-DF2": 1.08}, {"member": "Au", "note": "Its flat form's atoms differ in height by 1.0 Å, so that form isn't a level layer.", "r²SCAN+rVV10": 1.21, "PBEsol": 1.34, "rev-vdW-DF2": 1.19}, {"member": "Bi", "r²SCAN+rVV10": 1.45, "PBEsol": 1.85, "rev-vdW-DF2": 1.71}, {"member": "Co", "note": "Its own record lists doubts.", "r²SCAN+rVV10": 1.1}, {"member": "Cu", "r²SCAN+rVV10": 1.17, "PBEsol": 1.27, "rev-vdW-DF2": 1.18}, {"member": "Fe", "note": "In PBEsol its lone adatom is another, from a wider search. Its own record lists doubts.", "r²SCAN+rVV10": 1.35, "PBEsol": 1.95}, {"member": "In", "r²SCAN+rVV10": 0.89, "PBEsol": 0.95, "rev-vdW-DF2": 0.84}, {"member": "Ir", "note": "In rev-vdW-DF2 its lone adatom is another, from a wider search.", "r²SCAN+rVV10": 2.3, "PBEsol": 2.44, "rev-vdW-DF2": 2.31}, {"member": "Mg", "r²SCAN+rVV10": 0.21, "PBEsol": 0.23, "rev-vdW-DF2": 0.11}, {"member": "Mn", "note": "Its own record lists doubts.", "r²SCAN+rVV10": 0.69, "PBEsol": 1.04, "rev-vdW-DF2": 0.68}, {"member": "Mo", "r²SCAN+rVV10": 1.68, "PBEsol": 2.88, "rev-vdW-DF2": 2.56}, {"member": "Nb", "note": "Its own record lists doubts.", "r²SCAN+rVV10": 2.52, "PBEsol": 3.38, "rev-vdW-DF2": 3.17}, {"member": "Ni", "note": "Its own record lists doubts.", "r²SCAN+rVV10": 1.48, "PBEsol": 1.2, "rev-vdW-DF2": 1.22}, {"member": "Pd", "note": "Its own record lists doubts.", "r²SCAN+rVV10": 0.61, "PBEsol": 0.6, "rev-vdW-DF2": 0.57}, {"member": "Pt", "note": "Its own record lists doubts.", "r²SCAN+rVV10": 1.44, "PBEsol": 1.39, "rev-vdW-DF2": 1.34}, {"member": "Re", "note": "Its flat form's atoms differ in height by 1.1 Å, so that form isn't a level layer.", "r²SCAN+rVV10": 2.51, "PBEsol": 3.49, "rev-vdW-DF2": 2.95}, {"member": "Rh", "r²SCAN+rVV10": 1.39, "PBEsol": 1.41, "rev-vdW-DF2": 1.39}, {"member": "Ru", "r²SCAN+rVV10": 1.76, "PBEsol": 1.85, "rev-vdW-DF2": 1.9}, {"member": "Sb", "r²SCAN+rVV10": 1.72, "PBEsol": 2.04, "rev-vdW-DF2": 1.87}, {"member": "Sn", "note": "Its own record lists doubts.", "r²SCAN+rVV10": 1.49, "PBEsol": 1.61, "rev-vdW-DF2": 1.52}, {"member": "Ta", "note": "In PBEsol its lone adatom is another, from a wider search. Its own record lists doubts.", "r²SCAN+rVV10": 3.48, "PBEsol": 4.01, "rev-vdW-DF2": 3.87}, {"member": "Ti", "r²SCAN+rVV10": 1.35, "PBEsol": 2.11, "rev-vdW-DF2": 1.94}, {"member": "W", "r²SCAN+rVV10": 2.96, "PBEsol": 3.93, "rev-vdW-DF2": 3.6}, {"member": "Zn", "r²SCAN+rVV10": 0.17, "PBEsol": 0.19, "rev-vdW-DF2": 0.06}]}, {"quantity": "energy per atom over the bulk metal, in eV", "methods_and_checks": ["Slab DFT in our DFT code, on the lowest flat and heaped clusters that a search with learned potentials and DFT found. Each semilocal method relaxed those, and any hybrid's or VASP's values are single points. A positive binding is a gain. One that breaks or much stretches a bond of the slab counts as reacted, and is used only where no other was found, or where most clusters react. A cluster is heaped if an atom sits on top of others, or stands over 1.2 Å above one and clearly further from the slab, so an upright one counts. Any other is called flat, and can be tilted, puckered or even three-dimensional. Either may be a saddle. This method missed our own marks against measurements. In r²SCAN+rVV10, dimers' binding on metals had a median error of 47% (0.09 eV; always guessing the measured median gives 34%), too strong in 6 of 14, with the right sign in 10 of 11 changes over 0.1 eV. Lone atoms' binding, nearly all on metals, had a median error of 26% (0.53 eV; always guessing the measured median gives 15%), too strong in 21 of 26, with the right sign in 48 of 62 changes over 0.1 eV. Whether the flat cluster of six is the lower gave the observed wetting in 50 of 59 pairs, and wrongly said 'wets' in 9 and 'does not wet' in 0, while guessing that metals alone are wetted gets 50. No nitride, silica or passivated face was among these. The search can miss a form's lowest cluster, and the slab, its mesh or a sheet's cell can be too small. A search of twice the effort from another seed, on 25 random pairs whose surface mostly stays intact, ended over 0.1 eV lower for 8 of 129 structures and as much higher for 1 (by at most 1.2 eV, or 11% of that one's binding against free atoms). It found 6 forms that the first hadn't, and missed 3. With a denser mesh (and a metal one layer thicker) or a wider sheet, the binding per atom of 12 clusters of four against free atoms moved by at most 0.09 eV (2%). Heaped less flat moved by at most 0.11 eV (10% of its mean size), but for one case whose new search missed the lowest heap, by 2.0 eV."], "members": [{"member": "Ag", "r²SCAN+rVV10": 1.95, "PBEsol": 1.89, "rev-vdW-DF2": 1.68}, {"member": "Al", "r²SCAN+rVV10": 2.22, "PBEsol": 2.24, "rev-vdW-DF2": 1.95}, {"member": "Au", "note": "Its flat form's atoms differ in height by 1.0 Å, so that form isn't a level layer.", "r²SCAN+rVV10": 2.06, "PBEsol": 1.98, "rev-vdW-DF2": 1.8}, {"member": "Co", "note": "Its own record lists doubts.", "r²SCAN+rVV10": 3.05, "PBEsol": 3.29, "rev-vdW-DF2": 3.04}, {"member": "Cu", "r²SCAN+rVV10": 2.39, "PBEsol": 2.33, "rev-vdW-DF2": 2.06}, {"member": "Fe", "note": "In PBEsol its lone adatom is another, from a wider search. Its own record lists doubts.", "r²SCAN+rVV10": 3.15, "PBEsol": 3.14, "rev-vdW-DF2": 3.03}, {"member": "Ir", "note": "In rev-vdW-DF2 its lone adatom is another, from a wider search.", "r²SCAN+rVV10": 4.22, "PBEsol": 4.31, "rev-vdW-DF2": 4.08}, {"member": "Mg", "r²SCAN+rVV10": 1.47, "PBEsol": 1.42, "rev-vdW-DF2": 1.12}, {"member": "Mo", "r²SCAN+rVV10": 4.06, "PBEsol": 4.08, "rev-vdW-DF2": 3.94}, {"member": "Nb", "note": "Its own record lists doubts.", "r²SCAN+rVV10": 3.31, "PBEsol": 3.2, "rev-vdW-DF2": 3.13}, {"member": "Ni", "note": "Its own record lists doubts.", "r²SCAN+rVV10": 2.71, "PBEsol": 2.73, "rev-vdW-DF2": 2.52}, {"member": "Pd", "note": "Its own record lists doubts.", "r²SCAN+rVV10": 2.54, "PBEsol": 2.49, "rev-vdW-DF2": 2.33}, {"member": "Pt", "note": "Its own record lists doubts.", "r²SCAN+rVV10": 2.97, "PBEsol": 2.92, "rev-vdW-DF2": 2.76}, {"member": "Re", "note": "Its flat form's atoms differ in height by 1.1 Å, so that form isn't a level layer.", "r²SCAN+rVV10": 5.23, "PBEsol": 5.2, "rev-vdW-DF2": 4.94}, {"member": "Rh", "r²SCAN+rVV10": 3.4, "PBEsol": 3.57, "rev-vdW-DF2": 3.36}, {"member": "Ru", "r²SCAN+rVV10": 4.02, "PBEsol": 4.3, "rev-vdW-DF2": 4.07}, {"member": "Ta", "note": "In PBEsol its lone adatom is another, from a wider search. Its own record lists doubts.", "r²SCAN+rVV10": 4.02, "PBEsol": 3.79, "rev-vdW-DF2": 3.69}, {"member": "Ti", "r²SCAN+rVV10": 2.69, "PBEsol": 2.59, "rev-vdW-DF2": 2.52}, {"member": "W", "r²SCAN+rVV10": 5.06, "PBEsol": 4.9, "rev-vdW-DF2": 4.78}, {"member": "Zn", "r²SCAN+rVV10": 1.37, "PBEsol": 1.34, "rev-vdW-DF2": 0.92}], "agreement": {"margin": 0.04, "all methods": {"on_each_member's_sign": {"agree": 20, "disagree": 0}, "on_each_pair's_order": {"agree": 183, "disagree": 2, "too_close_to_tell": 5}}, "PBEsol against r²SCAN+rVV10": {"on_each_member's_sign": {"agree": 20, "disagree": 0}, "on_each_pair's_order": {"agree": 183, "disagree": 2, "too_close_to_tell": 5}, "mean_difference": -0.009, "mean_absolute_difference_as_percent_of_the_mean_size": 3.0, "mean_absolute_difference_in_changes_between_members_as_percent_of_their_mean_size": 10.8}, "rev-vdW-DF2 against r²SCAN+rVV10": {"on_each_member's_sign": {"agree": 20, "disagree": 0}, "on_each_pair's_order": {"agree": 184, "disagree": 0, "too_close_to_tell": 6}, "mean_difference": -0.208, "mean_absolute_difference_as_percent_of_the_mean_size": 6.9, "mean_absolute_difference_in_changes_between_members_as_percent_of_their_mean_size": 11.2}}}, {"quantity": "heaped less flat, for the whole cluster (positive if flat is lower), in eV", "methods_and_checks": ["Slab DFT in our DFT code, on the lowest flat and heaped clusters that a search with learned potentials and DFT found. Each semilocal method relaxed those, and any hybrid's or VASP's values are single points. A positive binding is a gain. One that breaks or much stretches a bond of the slab counts as reacted, and is used only where no other was found, or where most clusters react. A cluster is heaped if an atom sits on top of others, or stands over 1.2 Å above one and clearly further from the slab, so an upright one counts. Any other is called flat, and can be tilted, puckered or even three-dimensional. Either may be a saddle. This method missed our own marks against measurements. In r²SCAN+rVV10, dimers' binding on metals had a median error of 47% (0.09 eV; always guessing the measured median gives 34%), too strong in 6 of 14, with the right sign in 10 of 11 changes over 0.1 eV. Lone atoms' binding, nearly all on metals, had a median error of 26% (0.53 eV; always guessing the measured median gives 15%), too strong in 21 of 26, with the right sign in 48 of 62 changes over 0.1 eV. Whether the flat cluster of six is the lower gave the observed wetting in 50 of 59 pairs, and wrongly said 'wets' in 9 and 'does not wet' in 0, while guessing that metals alone are wetted gets 50. No nitride, silica or passivated face was among these. The search can miss a form's lowest cluster, and the slab, its mesh or a sheet's cell can be too small. A search of twice the effort from another seed, on 25 random pairs whose surface mostly stays intact, ended over 0.1 eV lower for 8 of 129 structures and as much higher for 1 (by at most 1.2 eV, or 11% of that one's binding against free atoms). It found 6 forms that the first hadn't, and missed 3. With a denser mesh (and a metal one layer thicker) or a wider sheet, the binding per atom of 12 clusters of four against free atoms moved by at most 0.09 eV (2%). Heaped less flat moved by at most 0.11 eV (10% of its mean size), but for one case whose new search missed the lowest heap, by 2.0 eV."], "members": [{"member": "Al", "r²SCAN+rVV10": -0.05, "PBEsol": -0.13, "rev-vdW-DF2": -0.05}, {"member": "Au", "note": "Its flat form's atoms differ in height by 1.0 Å, so that form isn't a level layer.", "r²SCAN+rVV10": -0.38, "PBEsol": -0.5, "rev-vdW-DF2": -0.31}, {"member": "Bi", "r²SCAN+rVV10": 0.13, "PBEsol": 0.05, "rev-vdW-DF2": 0.13}, {"member": "Co", "note": "Its own record lists doubts.", "r²SCAN+rVV10": -0.28, "PBEsol": -0.04, "rev-vdW-DF2": -0.3}, {"member": "Fe", "note": "In PBEsol its lone adatom is another, from a wider search. Its own record lists doubts.", "r²SCAN+rVV10": 0.16, "PBEsol": 0.71, "rev-vdW-DF2": 0.17}, {"member": "In", "r²SCAN+rVV10": 0.12, "PBEsol": 0.03, "rev-vdW-DF2": 0.12}, {"member": "Ir", "note": "In rev-vdW-DF2 its lone adatom is another, from a wider search.", "r²SCAN+rVV10": -0.74, "PBEsol": -0.64, "rev-vdW-DF2": -0.64}, {"member": "Mg", "r²SCAN+rVV10": 0.16, "PBEsol": 0.08, "rev-vdW-DF2": 0.15}, {"member": "Mn", "note": "Its own record lists doubts.", "r²SCAN+rVV10": 0.35, "PBEsol": -0.44, "rev-vdW-DF2": -0.07}, {"member": "Mo", "r²SCAN+rVV10": 0.52, "PBEsol": 0.52, "rev-vdW-DF2": 0.34}, {"member": "Ni", "note": "Its own record lists doubts.", "r²SCAN+rVV10": -0.62, "PBEsol": -0.57}, {"member": "Pd", "note": "Its own record lists doubts.", "r²SCAN+rVV10": -0.28, "PBEsol": -0.41, "rev-vdW-DF2": -0.36}, {"member": "Pt", "note": "Its own record lists doubts.", "PBEsol": -1.71, "rev-vdW-DF2": -1.59}, {"member": "Re", "note": "Its flat form's atoms differ in height by 1.1 Å, so that form isn't a level layer.", "r²SCAN+rVV10": -0.49, "PBEsol": -0.37, "rev-vdW-DF2": -0.51}, {"member": "Rh", "r²SCAN+rVV10": -0.11, "PBEsol": -0.25, "rev-vdW-DF2": -0.33}, {"member": "Ru", "r²SCAN+rVV10": -0.44, "PBEsol": -0.77, "rev-vdW-DF2": -0.83}, {"member": "Sb", "r²SCAN+rVV10": 0.13, "PBEsol": 0.06, "rev-vdW-DF2": 0.13}, {"member": "Sn", "note": "Its own record lists doubts.", "r²SCAN+rVV10": 0.1, "PBEsol": 0.03, "rev-vdW-DF2": 0.1}, {"member": "Ti", "r²SCAN+rVV10": 1.25, "PBEsol": 1.6}, {"member": "W", "r²SCAN+rVV10": 0.66}, {"member": "Zn", "r²SCAN+rVV10": 0.19, "PBEsol": 0.08, "rev-vdW-DF2": 0.13}]}]}